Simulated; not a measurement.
{"formula": "CuScS2", "space_group": "C2/m", "property": "elastic stiffness", "method": {"name": "r²SCAN, from the stresses under strains of about 1% with the atoms relaxed, at 0 K", "program": "dft", "known_error": "In our tests of r²SCAN on semiconductors and insulators without moments, the bulk modulus was typically 6% from the measured one (167 crystals), and the shear modulus 4%, mostly too high (57)."}, "notes": ["The constants are the independent ones, in Voigt's notation, with x along a and y in the plane of a and b.", "The first three moduli are a polycrystal's, as Hill's means of Reuss's and Voigt's bounds, and they give the sound speeds and the Debye temperature. The hydrostatic bulk modulus is a single crystal's, in the limit of zero pressure. The minimum conductivity is Cahill's estimate of what vibrations alone would carry in the same solid fully disordered, at high temperature, and isn't the crystal's.", "An elastically stable crystal can still have unstable vibrations.", "The remaining notes are on the crystal's structure and ground state.", "r²SCAN puts Cu's and Ag's filled d levels too high, so such a compound's gap is typically 0.6 to 1.1 eV too narrow, and can close."], "values": {"bulk_modulus_GPa": 76.9, "shear_modulus_GPa": 41.5, "young_modulus_GPa": 105, "poisson_ratio": 0.27, "elastically_stable": true, "elastic_constants_GPa": {"C11": 151, "C12": 63.8, "C13": 44.5, "C22": 164, "C23": 30.0, "C33": 116, "C44": 37.4, "C55": 37.9, "C66": 42.6, "C15": 8.1, "C25": -4.1, "C35": -5.3, "C46": -11.4}, "density_g_per_cm3": 3.95, "hydrostatic_bulk_modulus_GPa": 75.1, "bulk_modulus_bounds_GPa": [75.1, 78.6], "shear_modulus_bounds_GPa": [39.8, 43.1], "universal_anisotropy_index": 0.46, "bulk_over_shear_modulus": 1.85, "young_moduli_along_x_y_z_GPa": [113, 134, 101], "linear_compressibilities_along_x_y_z_per_TPa": [3.1, 3.73, 6.47], "longitudinal_sound_speed_km_per_s": 5.79, "transverse_sound_speed_km_per_s": 3.24, "mean_sound_speed_km_per_s": 3.61, "debye_temperature_K": 409, "minimum_lattice_thermal_conductivity_W_per_m_K": 0.99}, "structure": {"cell": {"a": 13.703, "b": 3.73, "c": 6.441, "beta": 118.02}, "sites": [["Cu", "4i", 0.0573, 0, 0.3806], ["Sc", "4i", 0.2522, 0, 0.2557], ["S", "4i", 0.1316, 0, 0.7979], ["S", "4i", 0.3713, 0, 0.7061]], "relaxed_in": "r²SCAN", "starting_structure": "a guess, made by putting other elements into another crystal's structure, and relaxing or resizing it with learned potentials"}, "ground_state": {"method": "r²SCAN", "program": "dft", "energy_above_hull_meV_per_atom": 0, "magnetic_order": "none"}, "run_times": {"this_property": ["r²SCAN relaxation in a fixed cell for the elastic constants, 9 runs (8 atoms, 135 k-points): from 6 s to 12 s (both of those: 4 steps) on 16 vCPUs (AMD EPYC), summing to 81 s."]}}